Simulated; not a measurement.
{"formula": "Mg3In13", "space_group": "P4/mmm", "property": "plasma frequency and Fermi velocity", "method": {"name": "r²SCAN", "program": "The DFT code and BoltzTraP2 26.3.1", "known_error": "In our tests on 28 metals, its plasma frequencies missed the measured ones by 13% in the median and were mostly too high, most of all in the magnets Fe and FeSn, at 1.7 and 2.6 times the measured."}, "notes": ["BoltzTraP2 interpolated the bands from 6322 irreducible k-points. The sums over the Fermi surface are at 300 K, without spin–orbit coupling. The plasma frequency is Drude's, unscreened. All electrons are taken to have one mean free path λ, which isn't calculated. Correlations that make electrons heavier are left out."], "structure": {"cell": {"a": 4.598, "c": 18.764}, "sites": [["Mg", "1a", 0, 0, 0], ["Mg", "2g", 0, 0, 0.2447], ["In", "1b", 0, 0, 0.5], ["In", "1c", 0.5, 0.5, 0], ["In", "1d", 0.5, 0.5, 0.5], ["In", "2h", 0.5, 0.5, 0.2449], ["In", "4i", 0, 0.5, 0.1224], ["In", "4i", 0, 0.5, 0.368]], "relaxed_in": "r²SCAN", "starting_structure": "a guess, made by putting other elements into another crystal's structure, and relaxing or resizing it with learned potentials"}, "values": {"plasma_frequency_eV": 7.37, "rms_fermi_velocity_1e5_m_per_s": 11.6, "resistivity_times_mean_free_path_1e-16_ohm_m2": 11.1, "lowest_plasma_frequency_eV": 6.65, "highest_plasma_frequency_eV": 7.7, "resistivity_times_mean_free_path_along_best_axis_1e-16_ohm_m2": 10.3, "resistivity_times_mean_free_path_along_worst_axis_1e-16_ohm_m2": 13.2}, "ground_state": {"method": "r²SCAN", "program": "dft", "energy_above_hull_meV_per_atom": 20, "magnetic_order": "none"}, "notes_on_the_results": {"notes": ["The plasma frequency is 7.70 eV in the ab plane and 6.65 along c, with a root mean square of 7.37. On their own k-mesh, these sums have 0.39 states per eV and atom at the Fermi level.", "The resistivity times λ is 10.3 × 10⁻¹⁶ Ω m² in the ab plane and 13.2 along c, with a harmonic mean of 11.1."]}, "run_times": {"this_property": ["r²SCAN single point with band energies, 18 runs (16 atoms, 144 k-points): from 9 s (bands at 30 k-points) to 97 s (bands at 1,200 k-points) on 16 vCPUs (AMD EPYC), summing to 17 min.", "BoltzTraP2, band interpolation and Boltzmann transport, 6 runs (16 atoms): from 8 s (11 bands, 30 irreducible k-points) to 60 s (15 bands, 2,400 irreducible k-points) on 4 vCPUs (AMD EPYC), summing to 2.8 min.", "BoltzTraP2, band interpolation and Boltzmann transport (16 atoms, 15 bands, 6,322 irreducible k-points): 3.3 min on 32 vCPUs (Intel Xeon).", "Together these used 6.6 vCPU-hours."]}}